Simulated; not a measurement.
{"formula": "TlBaIO6", "space_group": "P-31c", "property": "effective masses", "method": {"name": "r²SCAN without spin–orbit coupling or phonons, as the bare bands' conductivity masses, averaged over each edge's carriers at 300 K", "program": "The DFT code and BoltzTraP2 26.3.1", "known_error": "We have no test on bands as narrow as its holes', whose masses depend strongly on the functional, and whose real carriers often hop as small polarons, while in our tests the electrons' masses of 12 semiconductors were 8% off HSE06's."}, "notes": ["A carrier's mass is the harmonic mean over directions.", "The distance to the next band is the least at one k-point, among the states within 0.1 eV of the edge.", "Coordinates of k are in the reciprocal axes of the conventional cell.", "The remaining notes are on the crystal's structure and ground state.", "The gap in r²SCAN is typically 20 to 30% too narrow, by our tests."], "structure": {"cell": {"a": 5.583, "c": 11.167}, "sites": [["Tl", "2c", "1/3", "2/3", 0.25], ["Ba", "2b", 0, 0, 0], ["I", "2d", "2/3", "1/3", 0.25], ["O", "12i", 0.049, 0.4005, 0.6513]], "relaxed_in": "r²SCAN", "starting_structure": "a guess, made by putting other elements into another crystal's structure, and relaxing or resizing it with learned potentials"}, "values": {"electron_mass_mₑ": 0.5, "electron_masses_by_direction_mₑ": {"in the ab plane": 0.44, "along c": 0.69}, "electron_density_of_states_mass_mₑ": 0.49, "effective_density_of_conduction_states_at_300_K_per_cm3": 8.7e+18, "conduction_bottom_at": "Γ", "distance_to_the_next_conduction_band_eV": 0.53, "hole_mass_mₑ": 10, "hole_masses_by_direction_mₑ": {"in the ab plane": 11, "along c": 10}, "hole_density_of_states_mass_mₑ": 13, "effective_density_of_valence_states_at_300_K_per_cm3": 1.2e+21, "valence_top_at": "near k = (0.66, −0.32, 0.47)", "distance_to_the_next_valence_band_eV": 0.0}, "ground_state": {"method": "r²SCAN", "program": "dft", "energy_above_hull_meV_per_atom": 0, "magnetic_order": "none"}, "run_times": {"this_property": ["r²SCAN single point with band energies, 2 runs (18 atoms, 32 k-points): 10 s (bands at 1 k-point) and 18 s (bands at 35 k-points) on 4 vCPUs (Intel Xeon).", "r²SCAN single point with band energies, 4 runs (18 atoms, 32 k-points): from 12 s (bands at 60 k-points) to 43 s (bands at 320 k-points) on 16 vCPUs (Intel Xeon), summing to 98 s.", "BoltzTraP2, band interpolation and Boltzmann transport (18 atoms, 8 bands, 235 irreducible k-points): 6 s on 4 vCPUs (Intel Xeon).", "Together these used 28 vCPU-minutes."]}}